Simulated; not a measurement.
{"series": "Thermal ALD on Al₃Sc(111) from Sc(Me-amd)3", "what_changes": "the co-reactant", "about": "These values are gathered from the members' own records, and the series may have further members that aren't given here. A pair of members is compared in the methods that have both. The methods disagree on it if two put it in opposite orders, each by more than any stated margin, and it's otherwise too close to tell if one is within that margin. Signs are counted likewise. A percentage is null where the mean size is within the margin. Agreement between methods doesn't show that they're right.", "quantities": [{"quantity": "the width of the film's window of self-limited growth up to 400 °C, in K (25 for each temperature in it)", "methods_and_checks": ["Our own mean-field simulations of thermal ALD on one face of the film, every 25 °C from 50 to 650 °C, with rate constants from plane-wave DFT: rev-vdW-DF2's structures and vibrations, and each functional's single points. Doses are 10 Pa of the precursor for 2 s and 100 Pa of each co-reactant for 10 s. optB88-vdW is close kin to rev-vdW-DF2, and RPBE has no dispersion, which can give a molecule a false barrier to landing. The model has only the film's own surface and buries free carbon only where a quantity says so, so it can miss the decomposition that ends a real window. It assumes that by-products never return, so that an uphill cycle can run, that a dose of Si or B limits itself, and that just one layer of a compound film can react in a cycle, and mixes freely. It also assumes that H and a co-reactant's own species don't crowd the precursor's, though in DFT's layers they do. Many windows rest on that, so a note gives rev-vdW-DF2's value with shared crowding where it differs. Each cycle has its own list of steps, whose choice can change a carbon-bearing precursor's growth hundreds of times, and decide whether there is any. A full layer can jam, since a step's products need their whole size in it, which can give a false lack of growth. Growth can be very sensitive to those sizes: making one residue 7% smaller cut one cycle's a hundredfold, and giving fragments that differ only in H their own sizes, in place of one, moved some onsets by over 200 K, in several functionals alike. Growth counts as the film's where it's near its composition, the precursor doesn't go on depositing with its residues, and no one foreign solid stays favoured, with over one atom a nm² of its foreign elements on the face, through all the doses (in unlimited growth, the precursor's) of the last cycle, or of most of the last ones where they swing. One usually is after some dose, so a real film may be impure. Growth doesn't count as self-limited where a longer dose of the precursor, or of a co-reactant with Al or Zn, was found to raise the deposit steeply, to several layers. All four functionals put every checked deposition from a halide, a carbonyl or RuO4 too far uphill, by about half of its enthalpy's mean size, so a lack of growth, or etching, may be false even where they agree. This model missed our pass mark against published processes (70% of each outcome right, and temperatures within 50 K, better than guessing their median and 75% in order). So did an earlier version, whose cases guided its changes. It ran at its own doses, on flat faces, and is fitted to no case, but wasn't built blind to any. Growth counted, self-limited or not, at any temperature that the paper tried, unless one foreign solid stayed favoured. The figures are rev-vdW-DF2's. Its new cases are too few for a pass. Of 6 processes that grew the metal, it grew it in 3, but all of those are just old cases with one more dose. In 6 that grew an oxide or a nitride, it grew no metal, but nothing else either. For 7 precursors, its temperatures of decomposition were a mean 219 K from the published ones (42% of the absolute temperature; +162 K with its sign), or 120 K (23%; +40 K) if their carbon can become graphite, against 85 K for guessing their median. Many of the published ones are only upper bounds, and one is disputed. On the old cases, which are no test of the changes, it grew the metal in 19 of the 24 that did (RPBE in 4, and rev-vdW-DF2 in 2 if every adsorbate crowds every other), and wrongly in 3 of the 11 that didn't. It was off by 78 K (16%; +58 K) in 18 lowest reported temperatures of growth, against 47 K for guessing, and by 267 K (50%; +255 K) in 8 of decomposition, or 126 K (24%; +37 K) with graphite, against 86 K. Temperatures outside 50 to 650 °C count as those ends, and without graphite 9 of the 15 precursors didn't decompose below 650 °C. Most of the processes that grew the metal burn the ligands of Ru, Rh or Ir, and none confirms the model's growth from a chloride, or of a silicide or an aluminide. The model also missed our pass mark on published processes for Co, Cu, Ni, Pt, W and four nitrides, with no silicide or aluminide among them. They were listed beforehand, but the model was then changed after runs on closely related cycles, and a few weren't calculated. In rev-vdW-DF2 it grew the metal in 13 of 15 that did (7 if every adsorbate crowds every other, and 4 in RPBE), though two of those were only a Cu precursor's own decomposition. The count stayed at 13 until more of nitrogen's steps were added, which made it 14, but that came after these results had been seen, so the gain is no test. It grew the metal in just 2 of 12 more that had been set aside as poorer tests. It grew a conducting nitride in 2 of 10 that did, and only from 450 °C. Of 28 that gave an oxide, another nitride or nothing, it wrongly grew the conductor in 11 (4 with that crowding), and nothing in 14. With O₂ or O₃ as the only co-reactant, all 12 processes of Co, Cu, Ni and W really gave oxides, but it gave the metal in 7. It was off by a mean 122 K (23% of the absolute temperature; +89 K with its sign) in 11 lowest reported temperatures of growth, most of all on the nitrides, against 79 K for guessing their median. In 11 temperatures of decomposition, many only bounds and none on Cu or Ni, it was off by 264 K (51%; +264 K), or 135 K (26%; +84 K) with graphite, against 66 K. Those figures count as 650 °C the 2 that didn't grow below that, and the 7 that didn't decompose (1 with graphite)."], "members": [{"member": "Al(C2H5)3", "note": "As the precursor lands, a ligand already lets go of much of its hold on the metal, so its binding includes that, and its first barriers aren't those of the whole molecule. Whether a search finds such a form is partly chance, and can make similar precursors' binding differ by over 2 eV. The precursor's carbon has no sink in the model's main runs, so any that stays shuts the face, and limits the growth by assumption. A lack of deposition by the precursor alone, or a window's upper end, is therefore no sign that it's stable. In the other limit, if its carbon can also become graphite with no barrier, which may be too easy, the precursor alone first goes on depositing at 625 °C in rev-vdW-DF2. Only bare C atoms and chains become graphite, so any other fragments can jam the face, and delay that by over 100 K.", "rev-vdW-DF2": 0.0, "r²SCAN+rVV10": 0.0, "optB88-vdW": 0.0, "RPBE": 0.0}, {"member": "Al(CH3)2Cl and then H2", "note": "As the precursor lands, a ligand already lets go of much of its hold on the metal, so its binding includes that, and its first barriers aren't those of the whole molecule. Whether a search finds such a form is partly chance, and can make similar precursors' binding differ by over 2 eV. The precursor's carbon has no sink in the model's main runs, so any that stays shuts the face, and limits the growth by assumption. A lack of deposition by the precursor alone, or a window's upper end, is therefore no sign that it's stable. In the other limit, if its carbon can also become graphite with no barrier, which may be too easy, the precursor alone first goes on depositing at 625 °C in rev-vdW-DF2. Only bare C atoms and chains become graphite, so any other fragments can jam the face, and delay that by over 100 K. Up to 400 °C the film is etched as ScCl3 in only some functionals (175 to 400 °C in RPBE), so that may be their error. At 175 °C that gas's vapour pressure is about 1e-10 Pa in rev-vdW-DF2, 1e-13 Pa in r²SCAN+rVV10, 1e-13 Pa in optB88-vdW and 1e3 Pa in RPBE. Near or below the simulated amounts of N*, DFT's layers rebuild the face or react, so their saturation is unsure, and a real face may go on reacting.", "rev-vdW-DF2": 0.0, "r²SCAN+rVV10": 0.0, "optB88-vdW": 0.0, "RPBE": 0.0}, {"member": "Al(CH3)3", "note": "As the precursor lands, a ligand already lets go of much of its hold on the metal, so its binding includes that, and its first barriers aren't those of the whole molecule. Whether a search finds such a form is partly chance, and can make similar precursors' binding differ by over 2 eV. The precursor's carbon has no sink in the model's main runs, so any that stays shuts the face, and limits the growth by assumption. A lack of deposition by the precursor alone, or a window's upper end, is therefore no sign that it's stable. In the other limit, if its carbon can also become graphite with no barrier, which may be too easy, the precursor alone first goes on depositing at 625 °C in rev-vdW-DF2. Only bare C atoms and chains become graphite, so any other fragments can jam the face, and delay that by over 100 K.", "rev-vdW-DF2": 0.0, "r²SCAN+rVV10": 0.0, "optB88-vdW": 0.0, "RPBE": 0.0}, {"member": "Al(CH3)3 and then H2", "note": "As the precursor lands, a ligand already lets go of much of its hold on the metal, so its binding includes that, and its first barriers aren't those of the whole molecule. Whether a search finds such a form is partly chance, and can make similar precursors' binding differ by over 2 eV. The precursor's carbon has no sink in the model's main runs, so any that stays shuts the face, and limits the growth by assumption. A lack of deposition by the precursor alone, or a window's upper end, is therefore no sign that it's stable. In the other limit, if its carbon can also become graphite with no barrier, which may be too easy, the precursor alone first goes on depositing at 625 °C in rev-vdW-DF2. Only bare C atoms and chains become graphite, so any other fragments can jam the face, and delay that by over 100 K. Near or below the simulated amounts of N*, DFT's layers rebuild the face or react, so their saturation is unsure, and a real face may go on reacting.", "rev-vdW-DF2": 0.0, "r²SCAN+rVV10": 0.0, "optB88-vdW": 0.0, "RPBE": 0.0}, {"member": "Al(CH3CH(CH2)CH3)3", "note": "As the precursor lands, a ligand already lets go of much of its hold on the metal, so its binding includes that, and its first barriers aren't those of the whole molecule. Whether a search finds such a form is partly chance, and can make similar precursors' binding differ by over 2 eV. The precursor's carbon has no sink in the model's main runs, so any that stays shuts the face, and limits the growth by assumption. A lack of deposition by the precursor alone, or a window's upper end, is therefore no sign that it's stable. In the other limit, if its carbon can also become graphite with no barrier, which may be too easy, the precursor alone first goes on depositing at 625 °C in rev-vdW-DF2. Only bare C atoms and chains become graphite, so any other fragments can jam the face, and delay that by over 100 K. Near or below the simulated amounts of N*, DFT's layers rebuild the face or react, so their saturation is unsure, and a real face may go on reacting.", "rev-vdW-DF2": 0.0, "r²SCAN+rVV10": 0.0, "optB88-vdW": 0.0, "RPBE": 0.0}, {"member": "Al(N(CH3)2)3 and then H2", "note": "As the precursor lands, a ligand already lets go of much of its hold on the metal, so its binding includes that, and its first barriers aren't those of the whole molecule. Whether a search finds such a form is partly chance, and can make similar precursors' binding differ by over 2 eV. The precursor's carbon has no sink in the model's main runs, so any that stays shuts the face, and limits the growth by assumption. A lack of deposition by the precursor alone, or a window's upper end, is therefore no sign that it's stable. In the other limit, if its carbon can also become graphite with no barrier, which may be too easy, the precursor alone first goes on depositing at 625 °C in rev-vdW-DF2. Only bare C atoms and chains become graphite, so any other fragments can jam the face, and delay that by over 100 K. Growth counts as self-limited at 550 to 575 °C in rev-vdW-DF2; 625 °C in optB88-vdW, but may not be saturated, since at up to 100 K less the deposit rises steeply with a longer dose. At 250 °C in r²SCAN+rVV10, where no growth is given, Sc starts to deposit within 200 more cycles, though perhaps not as the pure film. A functional was run so long at one temperature at most, so growth may start late at others too. Near or below the simulated amounts of C* and N*, DFT's layers rebuild the face or react, so their saturation is unsure, and a real face may go on reacting.", "rev-vdW-DF2": 0.0, "r²SCAN+rVV10": 0.0, "optB88-vdW": 0.0, "RPBE": 0.0}, {"member": "AlCl3 and then H2", "note": "As the precursor lands, a ligand already lets go of much of its hold on the metal, so its binding includes that, and its first barriers aren't those of the whole molecule. Whether a search finds such a form is partly chance, and can make similar precursors' binding differ by over 2 eV. The precursor's carbon has no sink in the model's main runs, so any that stays shuts the face, and limits the growth by assumption. A lack of deposition by the precursor alone, or a window's upper end, is therefore no sign that it's stable. In the other limit, if its carbon can also become graphite with no barrier, which may be too easy, the precursor alone first goes on depositing at 625 °C in rev-vdW-DF2. Only bare C atoms and chains become graphite, so any other fragments can jam the face, and delay that by over 100 K. ScCl3 leaves as fast as its vapour pressure in the model allows at 275 to 325 °C in rev-vdW-DF2; 325 to 375 °C in optB88-vdW. That rate is an upper bound, and the pressure can be several powers of ten off, so any etching, onset or end of growth there is unsure. In rev-vdW-DF2 at 325 to 400 °C a dose converts or removes nearly all of the main solid in the one layer within reach, so with a deeper reach it might go on. Near or below the simulated amounts of Cl* and N*, DFT's layers rebuild the face or react, so their saturation is unsure, and a real face may go on reacting.", "rev-vdW-DF2": 0.0, "r²SCAN+rVV10": 0.0, "optB88-vdW": 0.0, "RPBE": 0.0}, {"member": "AlH(CH3)2", "note": "As the precursor lands, a ligand already lets go of much of its hold on the metal, so its binding includes that, and its first barriers aren't those of the whole molecule. Whether a search finds such a form is partly chance, and can make similar precursors' binding differ by over 2 eV. The precursor's carbon has no sink in the model's main runs, so any that stays shuts the face, and limits the growth by assumption. A lack of deposition by the precursor alone, or a window's upper end, is therefore no sign that it's stable. In the other limit, if its carbon can also become graphite with no barrier, which may be too easy, the precursor alone first goes on depositing at 625 °C in rev-vdW-DF2. Only bare C atoms and chains become graphite, so any other fragments can jam the face, and delay that by over 100 K. Near or below the simulated amounts of N*, DFT's layers rebuild the face or react, so their saturation is unsure, and a real face may go on reacting.", "rev-vdW-DF2": 0.0, "r²SCAN+rVV10": 0.0, "optB88-vdW": 0.0, "RPBE": 0.0}, {"member": "AlH3(N(CH3)3)", "note": "As the precursor lands, a ligand already lets go of much of its hold on the metal, so its binding includes that, and its first barriers aren't those of the whole molecule. Whether a search finds such a form is partly chance, and can make similar precursors' binding differ by over 2 eV. The precursor's carbon has no sink in the model's main runs, so any that stays shuts the face, and limits the growth by assumption. A lack of deposition by the precursor alone, or a window's upper end, is therefore no sign that it's stable. In the other limit, if its carbon can also become graphite with no barrier, which may be too easy, the precursor alone first goes on depositing at 625 °C in rev-vdW-DF2. Only bare C atoms and chains become graphite, so any other fragments can jam the face, and delay that by over 100 K. At 400 °C in rev-vdW-DF2 the cycles don't settle, but swing, and their mean is given. Such swings need the model's uniform layer, and may not be real. Near or below the simulated amounts of CN* and N*, DFT's layers rebuild the face or react, so their saturation is unsure, and a real face may go on reacting.", "rev-vdW-DF2": 0.0, "r²SCAN+rVV10": 0.0, "optB88-vdW": 0.0, "RPBE": 0.0}, {"member": "AlI3 and then H2", "note": "As the precursor lands, a ligand already lets go of much of its hold on the metal, so its binding includes that, and its first barriers aren't those of the whole molecule. Whether a search finds such a form is partly chance, and can make similar precursors' binding differ by over 2 eV. The precursor's carbon has no sink in the model's main runs, so any that stays shuts the face, and limits the growth by assumption. A lack of deposition by the precursor alone, or a window's upper end, is therefore no sign that it's stable. In the other limit, if its carbon can also become graphite with no barrier, which may be too easy, the precursor alone first goes on depositing at 625 °C in rev-vdW-DF2. Only bare C atoms and chains become graphite, so any other fragments can jam the face, and delay that by over 100 K. ScI3 leaves as fast as its vapour pressure in the model allows at 250 to 300 °C in rev-vdW-DF2; 300 to 375 °C in optB88-vdW. That rate is an upper bound, and the pressure can be several powers of ten off, so any etching, onset or end of growth there is unsure. In rev-vdW-DF2 at 325 to 400 °C a dose converts or removes nearly all of the main solid in the one layer within reach, so with a deeper reach it might go on. Near or below the simulated amounts of N*, DFT's layers rebuild the face or react, so their saturation is unsure, and a real face may go on reacting.", "rev-vdW-DF2": 0.0, "r²SCAN+rVV10": 0.0, "optB88-vdW": 0.0, "RPBE": 0.0}], "agreement": {"margin": 25.0, "all methods but RPBE": {"on_each_member's_sign": {"agree": 0, "disagree": 0, "too_close_to_tell": 10}, "on_each_pair's_order": {"agree": 0, "disagree": 0, "too_close_to_tell": 45}}, "all methods": {"on_each_member's_sign": {"agree": 0, "disagree": 0, "too_close_to_tell": 10}, "on_each_pair's_order": {"agree": 0, "disagree": 0, "too_close_to_tell": 45}}, "r²SCAN+rVV10 against rev-vdW-DF2": {"on_each_member's_sign": {"agree": 0, "disagree": 0, "too_close_to_tell": 10}, "on_each_pair's_order": {"agree": 0, "disagree": 0, "too_close_to_tell": 45}, "mean_difference": 0.0, "mean_absolute_difference_as_percent_of_the_mean_size": null, "mean_absolute_difference_in_changes_between_members_as_percent_of_their_mean_size": null}, "optB88-vdW against rev-vdW-DF2": {"on_each_member's_sign": {"agree": 0, "disagree": 0, "too_close_to_tell": 10}, "on_each_pair's_order": {"agree": 0, "disagree": 0, "too_close_to_tell": 45}, "mean_difference": 0.0, "mean_absolute_difference_as_percent_of_the_mean_size": null, "mean_absolute_difference_in_changes_between_members_as_percent_of_their_mean_size": null}, "RPBE against rev-vdW-DF2": {"on_each_member's_sign": {"agree": 0, "disagree": 0, "too_close_to_tell": 10}, "on_each_pair's_order": {"agree": 0, "disagree": 0, "too_close_to_tell": 45}, "mean_difference": 0.0, "mean_absolute_difference_as_percent_of_the_mean_size": null, "mean_absolute_difference_in_changes_between_members_as_percent_of_their_mean_size": null}}}]}